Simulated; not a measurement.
{"property": "nucleation of a metal on a surface: a small cluster, flat against heaped", "metal": "Cu", "atoms": 3, "substrate": "bare TiC(100)", "series": ["Cu clusters on bare TiC(100), by the number of atoms", "Clusters of 3 atoms on bare TiC(100), by the metal", "Clusters of 3 Cu atoms, by the substrate"], "slab": "The slab was cut from the bulk crystal, with 4 atomic layers. The lowest 2 are held at the bulk's places. Its cell has 104 atoms. ", "method": "Plane-wave PAW DFT, with a dipole correction, a 3×3 k-mesh and 0.15 eV of Gaussian smearing, from which the energies are extrapolated to none. r²SCAN+rVV10 (cutoff 450 eV) chose the structures. RPBE (420 eV) and PBEsol (420 eV) relaxed those again wherever they give a value, with no wider search. All are on r²SCAN+rVV10's lattice. In the DFT code each final energy had a search for lower electronic states with collinear spins, which doesn't try every magnetic order. There is no spin–orbit, zero-point or thermal term, and no vibrations were calculated. The free atom is in each method's lowest state, which needn't be the real atom's.", "search": "The learned potentials PET-MAD-S v1.6.0 and PET-OMat-S v1.0.0 (with D3) and a third one relaxed 370 random, grown and altered starts, and any that split or came within 4.3 Å of its periodic image was dropped. r²SCAN+rVV10 at 450 eV on a 2×2 k-mesh shifted off Γ began to relax 11 of their low structures, and went on with 3, of which 2 had the full settings. A potential also chose some of the relaxations' steps, but every structure here ends on DFT's own forces (at most 0.06 eV/Å, or 0.08 in the other relaxed methods).", "definitions": "A cluster is heaped if an atom sits on top of others, or stands over 1.2 Å above one and clearly further from the slab, so an upright one counts. Any other is called flat, and can be tilted, puckered or even three-dimensional. Either may be a saddle. One under which a bond of the slab has parted counts apart, as reacted. Reactions, alloying and defects weren't searched for. But for their difference, the energies are of the lower of flat and heaped, and a positive binding is a gain.", "known_errors": "This method missed our own marks against measurements. In r²SCAN+rVV10, dimers' binding on metals had a median error of 47% (0.09 eV; always guessing the measured median gives 34%), too strong in 6 of 14, with the right sign in 10 of 11 changes over 0.1 eV. Lone atoms' binding, nearly all on metals, had a median error of 26% (0.53 eV; always guessing the measured median gives 15%), too strong in 21 of 26, with the right sign in 48 of 62 changes over 0.1 eV. Whether the flat cluster of six is the lower gave the observed wetting in 50 of 59 pairs, and wrongly said 'wets' in 9 and 'does not wet' in 0, while guessing that metals alone are wetted gets 50. No nitride, silica or passivated face was among these. A search of twice the effort from another seed, on 25 random pairs of this sort, ended over 0.1 eV lower for 8 of 129 structures and as much higher for 1 (by at most 1.2 eV, or 11% of that one's binding against free atoms). It found 6 forms that the first hadn't, and missed 3. With a denser mesh (and a metal one layer thicker) or a wider sheet, the binding per atom of 12 clusters of four against free atoms moved by at most 0.09 eV (2%). Heaped less flat moved by at most 0.11 eV (10% of its mean size), but for one case whose new search missed the lowest heap, by 2.0 eV.", "energies_eV": {"heaped less flat, for the whole cluster (positive if flat is lower)": {"r²SCAN+rVV10": 0.37, "RPBE": -0.02, "PBEsol": 0.41}, "binding per atom, against lone adatoms": {"r²SCAN+rVV10": 0.6, "RPBE": 0.52, "PBEsol": 0.61}, "binding of the last atom, against a lone adatom": {"r²SCAN+rVV10": 1.04, "RPBE": 0.96, "PBEsol": 1.1}, "energy per atom over the bulk metal": {"r²SCAN+rVV10": 0.92, "RPBE": 0.72, "PBEsol": 0.84}, "binding per atom, against free atoms": {"r²SCAN+rVV10": 3.22, "RPBE": 2.32, "PBEsol": 3.24}}, "agreement_on_the_sign": {"heaped less flat, for the whole cluster (positive if flat is lower)": "too close to tell, as a value is within 0.05 eV of zero", "binding per atom, against lone adatoms": "all 3 methods agree"}, "structures_in_r²SCAN+rVV10": {"surface_cell_ang": [[11.02, 0.0], [0.0, 11.02]], "flat": {"shape": "planar", "raised_atoms": 0, "distances_between_neighbours_ang": [2.35, 2.35, 2.64], "each_atom's_nearest_in_the_slab_ang": ["C 2.01", "C 2.01", "C 1.89"], "heights_over_the_clean_slab's_highest_atom_but_H_ang": [1.89, 1.89, 1.82], "largest_move_of_a_slab_atom_but_H_ang": 0.09, "bader_charge_e": 0.23, "atoms'_Hirshfeld_moments_muB": [0.0, 0.0, 0.0], "moment_of_the_cell_muB": 0.0, "work_function_eV": 4.24, "binding_within_the_cluster_lifted_off_and_frozen_eV": 3.84, "binding_of_that_frozen_cluster_to_the_slab_eV": 5.81, "distance_to_its_periodic_image_ang": 8.4, "atoms_from_its_middle_ang": ["Cu -1.42 0.37 0.02", "Cu 1.17 0.89 0.02", "Cu 0.25 -1.27 -0.05"], "nearest_slab_atoms_ang": ["C 0.34 -1.68 -1.89", "C -2.25 0.10 -1.79", "C 2.04 0.96 -1.79", "Ti -0.11 0.53 -2.02", "Ti 2.49 -1.21 -1.97", "Ti -1.83 -2.07 -1.97", "Ti 1.60 3.08 -1.97", "Ti -2.66 2.23 -1.97", "C -0.53 2.65 -1.88", "Ti 0.75 -3.75 -1.98"]}, "heaped": {"shape": "planar", "raised_atoms": 1, "distances_between_neighbours_ang": [2.31, 2.31, 2.37], "each_atom's_nearest_in_the_slab_ang": ["C 4.14", "C 1.89", "C 1.89"], "heights_over_the_clean_slab's_highest_atom_but_H_ang": [3.84, 1.86, 1.86], "largest_move_of_a_slab_atom_but_H_ang": 0.06, "bader_charge_e": 0.18, "atoms'_Hirshfeld_moments_muB": [0.0, 0.0, 0.0], "moment_of_the_cell_muB": 0.0, "work_function_eV": 3.94, "binding_within_the_cluster_lifted_off_and_frozen_eV": 3.95, "binding_of_that_frozen_cluster_to_the_slab_eV": 5.34, "distance_to_its_periodic_image_ang": 9.1, "atoms_from_its_middle_ang": ["Cu 0.01 0.01 1.32", "Cu 0.98 -0.66 -0.66", "Cu -0.99 0.65 -0.66"], "nearest_slab_atoms_ang": ["C 1.30 -0.88 -2.51", "C -1.31 0.86 -2.51", "Ti 0.87 1.31 -2.63", "Ti -0.88 -1.33 -2.63", "Ti 3.41 -0.43 -2.63", "Ti -1.71 2.99 -2.63", "Ti -3.42 0.42 -2.63", "Ti 1.70 -3.00 -2.63"]}}, "lone_adatom": {"binding_against_the_free_atom_eV": {"r²SCAN+rVV10": 2.62, "RPBE": 1.8, "PBEsol": 2.63}, "in_r²SCAN+rVV10": {"each_atom's_nearest_in_the_slab_ang": ["C 1.82"], "heights_over_the_clean_slab's_highest_atom_but_H_ang": [1.84], "largest_move_of_a_slab_atom_but_H_ang": 0.04, "bader_charge_e": 0.19, "atoms'_Hirshfeld_moments_muB": [0.0], "moment_of_the_cell_muB": 0.0, "work_function_eV": 3.9}}, "free_atom's_unpaired_electrons": {"r²SCAN+rVV10": 1.0, "RPBE": 1.0, "PBEsol": 1.0}, "bulk_metal_cohesive_energy_eV": {"r²SCAN+rVV10": 4.14, "RPBE": 3.04, "PBEsol": 4.08}, "clean_slab_in_r²SCAN+rVV10": {"work_function_eV": 4.5}, "other_runs": "Those of the lone adatom, the clean slab and the other references are in this pair's record of two atoms, and each smaller cluster's in its own.", "run_times": ["relaxations with a learned potential, and not DFT, 4 runs (107 atoms): 1 to 11 s each on one shared H100.", "search for a cluster's structures on the learned potential PET-MAD-S v1.6.0 (107 atoms): 736 s on 8 vCPUs (AMD EPYC).", "search for a cluster's structures on the learned potential PET-OMat-S v1.0.0 (107 atoms): 279 s on 8 vCPUs (AMD EPYC).", "r²SCAN+rVV10 points of a first look at a cluster, in the DFT code, 4 runs (107 atoms): 86 to 181 s each on 8 vCPUs (AMD EPYC, Intel Xeon).", "r²SCAN+rVV10 points of a first look at a cluster (first steps chosen on PET-MAD-S v1.6.0, corrected to them), in the DFT code, 3 runs (107 atoms): 79 to 221 s each on 8 vCPUs (AMD EPYC, Intel Xeon).", "r²SCAN+rVV10 points of a first look at a cluster (first steps chosen on PET-OMat-S v1.0.0, corrected to them), in the DFT code, 4 runs (107 atoms): 78 to 139 s each on 8 vCPUs (AMD EPYC, Intel Xeon).", "r²SCAN+rVV10 points that relax a cluster, with the search for lower states, in the DFT code, 2 runs (107 atoms): 257 to 486 s each on 32 vCPUs (AMD EPYC, Intel Xeon).", "RPBE points that relax a cluster, with the search for lower states, in the DFT code, 2 runs (107 atoms): 158 to 466 s each on 32 vCPUs (AMD EPYC, Intel Xeon).", "PBEsol points that relax a cluster, with the search for lower states, in the DFT code, 2 runs (107 atoms): 162 to 187 s each on 32 vCPUs (AMD EPYC).", "r²SCAN+rVV10 single points of a cluster lifted off its slab, with the search for lower states, in the DFT code, 2 runs (3 atoms): 35 to 95 s each on 8 vCPUs (AMD EPYC)."]}